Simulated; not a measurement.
{"series": "Adsorption of C4F8 on monoclinic HfO₂(-111)", "what_changes": "how the surface is ended", "about": "These values are gathered from the members' own records, and the series may have further members that aren't given here. A pair of members is compared in the methods that have both. The methods disagree on it if two put it in opposite orders, each by more than any stated margin, and it's otherwise too close to tell if one is within that margin. Signs are counted likewise. A percentage is null where the mean size is within the margin. Agreement between methods doesn't show that they're right.", "quantities": [{"quantity": "adsorption energy, in eV", "methods_and_checks": ["Plane-wave PAW DFT, with one adsorbate in a periodic slab's cell. A learned potential proposed the poses, r²SCAN+rVV10 relaxed the best, and the other functionals took its lowest structure, which they relaxed again on metals and left as it was elsewhere, so another form may be lower in them. Each value is for the lowest structure found in which the adsorbate stays whole, counted from the clean slab and the free adsorbate, and is negative for binding. A member that reacted in every start, or in effect in its lowest structure, is missing. Reactions weren't searched for and no barrier was calculated, so a member with no remark on a lower product may be only metastable too. Members can also differ in their cell, as each one's coverage shows, and unlike surfaces in their slab's thickness and in how fully they're ended."], "members": [{"member": "bare monoclinic HfO₂(-111)", "note": "0.8 per nm²; F bonded to the surface's Hf at 2.61 Å; its class is unchecked against measurements", "r²SCAN+rVV10": -0.68, "rev-vdW-DF2": -0.41, "RPBE-D3": -0.22, "HSE06-D3": -0.51, "ωB97M-V": -0.67}, {"member": "chlorinated monoclinic HfO₂(-111), with 2.3 terminal Cl and 6.9 bridging Cl per nm²", "note": "0.8 per nm²; no bond to the surface; its class is unchecked against measurements", "r²SCAN+rVV10": -0.36, "rev-vdW-DF2": -0.28, "RPBE-D3": -0.22, "HSE06-D3": -0.32, "ωB97M-V": -0.38}, {"member": "fluorinated monoclinic HfO₂(-111), with 18.3 F per nm²", "note": "0.8 per nm²; F partly bonded to the surface's Hf at 2.85 Å; counted from a metastable form of the clean slab; its class is unchecked against measurements", "r²SCAN+rVV10": -0.5, "rev-vdW-DF2": -0.29, "RPBE-D3": -0.13, "HSE06-D3": -0.36, "ωB97M-V": -0.5}, {"member": "hydroxylated monoclinic HfO₂(-111), with 2.3 terminal OH and 2.3 bridging OH per nm²", "note": "0.8 per nm²; F bonded to the surface's Hf at 2.60 Å; its class is unchecked against measurements", "r²SCAN+rVV10": -0.66, "rev-vdW-DF2": -0.39, "RPBE-D3": -0.2, "HSE06-D3": -0.46, "ωB97M-V": -0.65}, {"member": "hydroxylated monoclinic HfO₂(-111), with 2.3 terminal OH, 2.3 bridging OH and 2.3 H₂O per nm²", "note": "0.8 per nm²; F bonded to the surface's Hf at 2.69 Å; its class is unchecked against measurements", "r²SCAN+rVV10": -0.56, "rev-vdW-DF2": -0.33, "RPBE-D3": -0.21, "HSE06-D3": -0.39, "ωB97M-V": -0.55}], "agreement": {"margin": 0.05, "all methods": {"on_each_member's_sign": {"agree": 5, "disagree": 0}, "on_each_pair's_order": {"agree": 2, "disagree": 1, "too_close_to_tell": 7}}, "rev-vdW-DF2 against r²SCAN+rVV10": {"on_each_member's_sign": {"agree": 5, "disagree": 0}, "on_each_pair's_order": {"agree": 6, "disagree": 0, "too_close_to_tell": 4}, "mean_difference": 0.212, "mean_absolute_difference_as_percent_of_the_mean_size": 38.4, "mean_absolute_difference_in_changes_between_members_as_percent_of_their_mean_size": 55.0}, "RPBE-D3 against r²SCAN+rVV10": {"on_each_member's_sign": {"agree": 5, "disagree": 0}, "on_each_pair's_order": {"agree": 3, "disagree": 1, "too_close_to_tell": 6}, "mean_difference": 0.356, "mean_absolute_difference_as_percent_of_the_mean_size": 64.5, "mean_absolute_difference_in_changes_between_members_as_percent_of_their_mean_size": 93.7}, "HSE06-D3 against r²SCAN+rVV10": {"on_each_member's_sign": {"agree": 5, "disagree": 0}, "on_each_pair's_order": {"agree": 7, "disagree": 0, "too_close_to_tell": 3}, "mean_difference": 0.144, "mean_absolute_difference_as_percent_of_the_mean_size": 26.1, "mean_absolute_difference_in_changes_between_members_as_percent_of_their_mean_size": 43.8}, "ωB97M-V against r²SCAN+rVV10": {"on_each_member's_sign": {"agree": 5, "disagree": 0}, "on_each_pair's_order": {"agree": 8, "disagree": 0, "too_close_to_tell": 2}, "mean_difference": 0.002, "mean_absolute_difference_as_percent_of_the_mean_size": 1.8, "mean_absolute_difference_in_changes_between_members_as_percent_of_their_mean_size": 8.8}}}]}